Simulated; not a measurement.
{"material": "amorphous Si₅₁Mg₂₈Y₂₁ oxynitride with 28% N", "family": "silicate, aluminate and oxynitride glasses", "design": {"Al": 0, "Mg": 28, "Sr": 0, "La": 0, "Y": 21, "Sc": 0, "Ta": 0, "Ti": 0, "nitrogen": 28}, "nominal_atomic_percent": {"Si": 21.1, "Mg": 11.59, "Y": 8.69, "O": 42.21, "N": 16.41}, "method": "One small cell of this glass, which a learned potential quenched from the melt. r²SCAN in the DFT code relaxed the atoms without spin, in a cell whose volume the potential had set, and HSE06 was run on the result. A gap lies between a cell's highest filled and lowest empty levels at Γ, so tail and defect states count. The formation energy is from the elements' crystals and O₂ and N₂ molecules, with no correction. The quench is many orders of magnitude faster than any real melt's, and the glass has no hydrogen or pores, so a deposited film may be denser or lighter. This composition may crystallise, unmix or lose nitrogen when it is really melted.", "check_against_measurements": "None of these values has been checked against measurements.", "atoms_in_the_cell": {"Mg": 9, "N": 13, "O": 34, "Si": 17, "Y": 7}, "shows_crystalline_order": false, "formation_energy_ev_per_atom": -2.563, "r2scan_gap_ev": 3.5, "hse06_gap_ev": 4.364, "relaxation": {"converged": true, "steps": 8, "energy_change_ev": -0.116, "largest_force_left_ev_per_angstrom": 0.032}, "structure_from_the_learned_potential": {"cubic_cell_side_angstrom": 10.002, "positions_angstrom": {"Mg": [[9.705, 1.564, 0.777], [5.132, 1.657, 5.931], [5.175, 8.577, 0.892], [2.82, 7.111, 9.023], [5.068, 1.606, 2.615], [9.825, 6.41, 0.618], [4.33, 5.252, 3.939], [4.637, 3.954, 7.832], [7.005, 5.923, 9.709]], "N": [[4.154, 1.629, 0.76], [9.88, 8.571, 1.7], [0.762, 8.636, 5.858], [1.354, 2.895, 8.278], [2.278, 4.288, 3.729], [3.207, 5.06, 9.14], [1.803, 3.335, 0.98], [1.525, 0.548, 0.541], [6.846, 2.796, 2.226], [7.612, 1.908, 5.009], [8.361, 9.04, 4.68], [9.099, 3.577, 6.831], [1.615, 2.374, 5.45]], "O": [[3.207, 8.507, 0.419], [3.731, 2.123, 7.332], [6.313, 5.972, 7.875], [6.367, 2.666, 7.34], [3.145, 9.455, 5.004], [4.168, 7.239, 3.754], [8.446, 0.205, 0.033], [6.007, 9.887, 5.847], [5.21, 6.616, 0.327], [8.146, 0.258, 7.182], [2.266, 1.612, 2.924], [5.619, 9.685, 9.154], [7.037, 4.556, 5.638], [6.334, 5.525, 3.17], [2.176, 8.764, 2.683], [3.898, 4.851, 1.818], [8.639, 7.653, 7.091], [9.227, 1.426, 2.75], [8.75, 2.742, 9.453], [1.416, 5.906, 1.59], [4.282, 2.405, 4.311], [4.818, 9.524, 2.885], [3.209, 8.27, 7.447], [9.445, 6.445, 4.811], [7.018, 8.661, 1.732], [8.102, 5.284, 1.213], [6.163, 7.14, 5.707], [8.217, 7.633, 9.66], [8.648, 3.928, 3.485], [4.575, 4.973, 6.056], [0.325, 4.89, 9.155], [5.632, 4.088, 9.759], [1.881, 0.404, 7.32], [1.051, 7.886, 9.543]], "Si": [[9.696, 3.491, 8.366], [9.288, 7.832, 5.6], [2.543, 1.763, 1.262], [7.606, 0.26, 5.637], [2.288, 9.03, 6.344], [2.657, 2.667, 4.168], [7.569, 3.162, 6.306], [1.544, 8.817, 0.976], [7.375, 4.508, 2.44], [8.044, 2.338, 3.368], [1.824, 4.1, 9.424], [4.496, 5.145, 0.312], [6.038, 5.657, 6.304], [3.566, 8.713, 3.563], [2.233, 4.649, 2.075], [8.392, 8.78, 0.881], [2.096, 2.064, 6.998]], "Y": [[0.407, 9.776, 3.649], [0.223, 4.47, 4.974], [3.529, 0.277, 9.041], [9.752, 9.178, 8.23], [6.471, 7.774, 3.679], [6.541, 8.358, 7.59], [6.588, 1.945, 9.709]]}}, "structure_relaxed_by_dft": {"cubic_cell_side_angstrom": 10.002, "positions_angstrom": {"Mg": [[9.731, 1.6, 0.781], [5.112, 1.67, 5.956], [5.173, 8.589, 0.888], [2.82, 7.113, 9.005], [5.041, 1.615, 2.624], [9.83, 6.417, 0.634], [4.322, 5.242, 3.936], [4.613, 3.979, 7.831], [7.002, 5.915, 9.686]], "N": [[4.149, 1.609, 0.769], [9.871, 8.572, 1.707], [0.76, 8.563, 5.924], [1.343, 2.868, 8.293], [2.267, 4.278, 3.728], [3.205, 5.042, 9.152], [1.777, 3.321, 0.998], [1.519, 0.536, 0.54], [6.858, 2.765, 2.22], [7.65, 1.928, 5.011], [8.369, 9.053, 4.692], [9.092, 3.627, 6.839], [1.606, 2.393, 5.463]], "O": [[3.22, 8.508, 0.403], [3.722, 2.137, 7.344], [6.288, 5.975, 7.864], [6.365, 2.68, 7.333], [3.111, 9.427, 4.985], [4.185, 7.232, 3.732], [8.403, 0.252, 0.091], [6.039, 9.925, 5.874], [5.213, 6.609, 0.326], [8.181, 0.284, 7.19], [2.281, 1.584, 2.938], [5.637, 9.711, 9.153], [7.046, 4.568, 5.627], [6.319, 5.49, 3.147], [2.188, 8.745, 2.659], [3.889, 4.836, 1.818], [8.609, 7.638, 7.082], [9.257, 1.435, 2.765], [8.743, 2.761, 9.453], [1.406, 5.905, 1.608], [4.278, 2.417, 4.322], [4.823, 9.531, 2.905], [3.254, 8.278, 7.438], [9.406, 6.459, 4.773], [7.015, 8.648, 1.73], [8.091, 5.275, 1.189], [6.201, 7.142, 5.686], [8.229, 7.683, 9.652], [8.652, 3.943, 3.449], [4.582, 4.995, 6.045], [0.337, 4.879, 9.162], [5.641, 4.099, 9.755], [1.887, 0.387, 7.315], [1.06, 7.884, 9.556]], "Si": [[9.696, 3.492, 8.363], [9.266, 7.822, 5.6], [2.531, 1.743, 1.27], [7.638, 0.287, 5.649], [2.292, 9.003, 6.349], [2.647, 2.663, 4.176], [7.571, 3.185, 6.309], [1.553, 8.81, 0.971], [7.362, 4.491, 2.405], [8.074, 2.351, 3.369], [1.823, 4.083, 9.438], [4.498, 5.138, 0.32], [6.04, 5.666, 6.29], [3.569, 8.703, 3.55], [2.218, 4.641, 2.079], [8.388, 8.807, 0.891], [2.089, 2.046, 7.003]], "Y": [[0.407, 9.755, 3.627], [0.215, 4.496, 4.95], [3.515, 0.28, 9.05], [9.748, 9.131, 8.221], [6.485, 7.765, 3.66], [6.52, 8.36, 7.574], [6.607, 1.911, 9.722]]}}, "run_times": ["a learned potential's quench at 7 K/ps in LAMMPS, 4 melts to a run, 4 runs (399 to 403 atoms): 4,473 to 4,712 s each on 4 vCPUs (AMD EPYC).", "a learned potential's quench of 6 small cells in LAMMPS (80 atoms): 290 s on 4 vCPUs (AMD EPYC).", "r²SCAN relaxation, 6 runs (79 to 80 atoms): 28 to 66 s each on 16 vCPUs (Intel Xeon).", "r²SCAN single point, 6 runs (79 to 80 atoms): 10 to 11 s each on 16 vCPUs (Intel Xeon).", "HSE06 single point, 6 runs (79 to 80 atoms): 19 to 40 s each on 16 vCPUs (Intel Xeon)."]}